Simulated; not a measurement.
{"formula": "SrBOF3", "space_group": "P2_1/c", "property": "lattice thermal conductivity", "of": {"temperature_K": 300}, "method": {"name": "the phonons' Boltzmann equation with three-phonon, four-phonon and isotope scattering, and wave-like tunnelling between branches, on forces from r²SCAN", "program": "The DFT code, phono3py 4.13 and FourPhonon 1.3, with our own scripts for the force constants", "known_error": "In our test of r²SCAN near 300 K on 44 crystals that are bonded in three dimensions, it lay typically 13% above single crystals' measured values and 50% above polycrystals', and one in ten was off by a factor of 2."}, "notes": ["The crystal is taken as perfectly ordered, and any mixing of its elements on one kind of site, as in a solid solution, would usually lower the conductivity, and greatly if their masses differ widely.", "The conductivity is a mean over directions, for the perfect lattice as it is at 0 K, whether or not that survives to this temperature.", "The force constants were fitted to the forces in 70 randomly displaced supercells, with Born charges found by perturbation theory with r²SCAN.", "The strongest bonds set the cubic forces' share, which says little of a loosely held atom.", "The carriers' medians are weighted by the heat that each mode carries, and that of the free path needn't be the product of the other two. These medians follow whichever modes still carry the heat, so more scattering can raise them.", "The carriers' speed along a direction is only its part that way, and the figures that name no direction are of the mean.", "Branches are counted from the lowest at each wavevector.", "The phonons' mesh has 243 wavevectors, and a listed mode's share of the heat is that of all its equivalent wavevectors together. The modes nearest Γ also stand for the longer waves that the mesh misses, so their shares, and those of the lowest frequencies, depend on the mesh.", "Tunnelling between branches is in the conductivity, and is left out of the shares of the heat and of the medians.", "An element's sites are numbered in the order in which the structure lists them.", "Wavevectors q are in the reciprocal axes of the conventional cell.", "The remaining notes are on the crystal's structure and ground state.", "The gap of a halide in r²SCAN is typically 25 to 35% too narrow, by our tests."], "values": {"conductivity_W_per_m_K": 2.1, "conductivity_by_axis_W_per_m_K": {"a": 1.6, "b": 1.2, "c": 3.5}, "isotopically_pure_conductivity_W_per_m_K": 2.2, "conductivity_in_100_nm_grains_W_per_m_K": 2.0, "conductivity_by_axis_within_one_100_nm_grain_W_per_m_K": {"a": 1.5, "b": 1.1, "c": 3.3}, "frequency_below_which_heat_is_carried_in_100_nm_grains_cm-1": {"50%": 105, "90%": 537}, "percent_of_heat_by_the_lowest_three_branches_in_100_nm_grains": 26, "lattice_thermal_diffusivity_mm2_per_s": 0.83, "isochoric_heat_capacity_MJ_per_m3_K": 2.54, "heat_carriers": {"median_free_path_nm": 3.4, "median_speed_km_per_s": 2.2, "median_lifetime_ps": 1.6, "percent_of_heat_capacity_that_carries_half_the_heat": 4.3}, "heat_carriers_along_the_best_direction": {"median_speed_km_per_s": 2.1, "median_lifetime_ps": 1.4, "percent_of_heat_capacity_that_carries_half_the_heat": 3.5}, "heat_carriers_along_the_worst_direction": {"median_speed_km_per_s": 1.7, "median_lifetime_ps": 2.6, "percent_of_heat_capacity_that_carries_half_the_heat": 0.48}, "frequency_below_which_heat_is_carried_cm-1": {"50%": 95, "90%": 535}, "percent_of_heat_by_frequency_cm-1": {"0 to 100": 52, "100 to 200": 15, "200 to 300": 4, "300 to 400": 5, "400 to 500": 8, "500 to 600": 8, "600 to 700": 3, "over 700": 4}, "percent_of_heat_by_branch": {"1": 10, "2": 9, "3": 9, "4": 10, "5": 8, "6": 3, "7 to 72": 50}, "modes_that_carry_the_most_heat": [{"branch": 4, "at": "q = (0, 0, 1/9)", "equivalent_wavevectors": 2, "frequency_cm-1": 57, "speed_km_per_s": 5.9, "lifetime_ps": 6.4, "percent_of_heat": 3.2}, {"branch": 5, "at": "q = (0, 1/3, 1/9)", "equivalent_wavevectors": 4, "frequency_cm-1": 68, "speed_km_per_s": 5.2, "lifetime_ps": 3.4, "percent_of_heat": 2.1}, {"branch": 3, "at": "q = (1/9, 0, 0)", "equivalent_wavevectors": 2, "frequency_cm-1": 38, "speed_km_per_s": 4.5, "lifetime_ps": 6.8, "percent_of_heat": 1.9}, {"branch": 3, "at": "q = (0, 1/3, 0)", "equivalent_wavevectors": 2, "frequency_cm-1": 30, "speed_km_per_s": 3.4, "lifetime_ps": 10, "percent_of_heat": 1.5}, {"branch": 4, "at": "q = (1/9, 1/3, 0)", "equivalent_wavevectors": 4, "frequency_cm-1": 50, "speed_km_per_s": 4.2, "lifetime_ps": 3.4, "percent_of_heat": 1.4}, {"branch": 5, "at": "q = (1/9, 0, −1/9)", "equivalent_wavevectors": 2, "frequency_cm-1": 68, "speed_km_per_s": 5.4, "lifetime_ps": 3.7, "percent_of_heat": 1.3}, {"branch": 1, "at": "q = (1/9, 1/3, 0)", "equivalent_wavevectors": 4, "frequency_cm-1": 27, "speed_km_per_s": 2.0, "lifetime_ps": 13, "percent_of_heat": 1.2}, {"branch": 2, "at": "q = (0, 1/3, 0)", "equivalent_wavevectors": 2, "frequency_cm-1": 26, "speed_km_per_s": 3.4, "lifetime_ps": 7.9, "percent_of_heat": 1.2}], "heat_capacity_weighted_anharmonic_linewidth_percent_of_frequency": 3.5, "cubic_forces_at_classical_thermal_displacements_percent_of_harmonic": 13, "four_phonon_percent_of_heat_carrying_phonons_scattering": 13, "tunnelling_percent_of_conductivity": 18}, "structure": {"cell": {"a": 4.451, "b": 14.606, "c": 4.268, "beta": 91.28}, "sites": [["Sr", "4e", 0.229, 0.0875, 0.2586], ["B", "4e", 0.267, 0.7069, 0.6694], ["O", "4e", 0.196, 0.7138, 0.3445], ["F", "4e", 0.1248, 0.6244, 0.7772], ["F", "4e", 0.2715, 0.5068, 0.2571], ["F", "4e", 0.4133, 0.1859, 0.7814]], "relaxed_in": "r²SCAN", "starting_structure": "a guess, made by putting other elements into another crystal's structure, and relaxing or resizing it with learned potentials"}, "ground_state": {"method": "r²SCAN", "program": "dft", "energy_above_hull_meV_per_atom": 4, "magnetic_order": "none"}, "notes_on_the_results": {"notes": ["The conductivity would be 14% higher without four-phonon scattering, and 1% lower in the relaxation-time approximation.", "Our own correction for the longest sound waves, which phono3py's mesh samples poorly, gives 8% of the conductivity.", "The grains' walls are taken to scatter every phonon. The conductivity in grains includes 0.38 W/(m K) of tunnelling, which was calculated again with the walls' scattering added to the modes' widths. The values by axis within one grain include tunnelling.", "Tunnelling isn't calculated again for the mean values without four-phonon scattering and with one isotope of each element, but is held at 0.38 W/(m K).", "By the fitted force constants, the lowest optical mode at Γ is 54 cm⁻¹, moving the atoms mostly along a, with 78% of its kinetic energy on Sr and 20% on F (13% on F2); and the lowest mode of the waves that double the cell, at q = (0, 1/2, 0), is 32 cm⁻¹, moving the atoms mostly along a, with 49% of its kinetic energy on Sr and 35% on F (13% on F1 and 12% on F3). Under 40 cm⁻¹ the fit can be off by tens of cm⁻¹, and can hide a weak instability. A mode can be low because its atoms are heavy, so these shares needn't show which atom is held most loosely.", "A separate calculation of its harmonic spectrum, by frozen waves, found no imaginary mode at its own wavevectors."]}, "run_times": {"this_property": ["Drawing of randomly displaced supercells: 3 s on 4 vCPUs (AMD EPYC).", "r²SCAN single point, 54 runs: from 6 s (96 atoms, 3 k-points) to 27 s (120 atoms, 2×2×2 k-mesh) on 16 vCPUs (AMD EPYC), summing to 12 min.", "r²SCAN single point, 20 runs: from 16 s (72 atoms, 4 k-points) to 25 s (96 atoms, 2 k-points) on 4 vCPUs (AMD EPYC), summing to 6.6 min.", "r²SCAN DFPT permittivity and Born charges with their ground state (24 atoms, 32 k-points, further k-points of its own for the field's response): 19 s on 16 vCPUs (AMD EPYC).", "phono3py and FourPhonon, phonon Boltzmann transport with three-phonon scattering and randomly sampled four-phonon processes, after a fit of force constants to given forces (24 atoms, 243 three-phonon q-points): 6.9 min on 16 vCPUs (Intel Xeon).", "Together these used 5.6 vCPU-hours."]}}